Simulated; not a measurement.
{"formula": "Rb2SrNb6Cl18", "space_group": "R-3", "property": "orbital make-up of the electronic states", "method": {"name": "r²SCAN+rVV10, with Löwdin's projections of the states", "program": "our DFT code", "known_error": "In our tests on 61 crystals, our DFT code and VASP agreed within 0.05 eV on a centre and 1 point on a share nine times in ten, but another choice of orbitals often changes a share by 10 to 60% of itself, and typically moves a centre by 0.1 eV, or by 0.3 for an early metal's d and 0.7 for a metal's p."}, "notes": ["Our DFT code projects the states on free atoms' orbitals, made orthogonal by Löwdin's method, and our own script averages over energy, so counts and shares are approximate.", "A shell's centre is the mean energy of the middle 80% of its filled states, over all its element's atoms, and its marks are the means around their 10% and 90% points. Its count includes its share of the bonds, so a formally empty shell has one too.", "Energies are from the valence-band top, and states are counted down to −17 eV. A shell may have gaps between its marks, so its centre is a mean and needn't be a level. Weight in a distant band can pull a mark far out, and the centre too.", "The shares of the highest filled and the lowest empty state are means over any states that are degenerate with them. Those within 0.3 eV can differ, since a flatter band nearby can outweigh that state.", "The rest of the states lies in shells that aren't named, such as most elements' outer s, or in no orbital, as between the atoms. Most metals' empty p shells aren't projected on, so their neighbours' counts and shares take in part of that weight.", "The empty d shell of Sr is projected on for the shares, and not for the counts.", "The d shell of Sr is wide enough to take in part of the neighbours' states, so its weight in the filled states can be too high.", "These states are calculated without spin–orbit coupling, which would split Rb 4p.", "The remaining notes are on the crystal's structure and ground state.", "The gap of a halide in r²SCAN+rVV10 is typically 25 to 35% too narrow, by our tests."], "structure": {"cell": {"a": 9.348, "c": 25.963}, "sites": [["Rb", "6c", 0, 0, 0.2777], ["Sr", "3a", 0, 0, 0], ["Nb", "18f", 0.031, 0.1938, 0.5457], ["Cl", "18f", 0.0364, 0.2281, 0.3913], ["Cl", "18f", 0.0406, 0.2714, 0.9369], ["Cl", "18f", 0.0678, 0.2467, 0.1664]], "relaxed_in": "r²SCAN+rVV10", "starting_structure": "a guess, made by putting other elements into another crystal's structure, and relaxing or resizing it with learned potentials"}, "values": {"filled_shells": {"Rb 4p": {"electrons_per_atom": 6.0, "centre_eV": -11.02, "lower_mark_eV": -11.1, "upper_mark_eV": -11.0}, "Nb 4d": {"electrons_per_atom": 3.8, "centre_eV": -3.1, "lower_mark_eV": null, "upper_mark_eV": -0.8}, "Cl 3p": {"electrons_per_atom": 5.4, "centre_eV": -4.26, "lower_mark_eV": -5.9, "upper_mark_eV": -2.6}}, "shares_within_0.3_eV_of_the_valence_band_top_percent": {"Nb 4d": 62, "Cl 3p": 32, "the rest": 6}, "shares_within_0.3_eV_of_the_conduction_band_bottom_percent": {"Nb 4d": 82, "Cl 3p": 14, "the rest": 3}, "shares_of_the_highest_filled_state_percent": {"Nb 4d": 62, "Cl 3p": 33, "the rest": 5}, "shares_of_the_lowest_empty_state_percent": {"Nb 4d": 80, "Cl 3p": 14, "the rest": 6}}, "ground_state": {"method": "r²SCAN+rVV10", "program": "our DFT code", "energy_above_hull_meV_per_atom": 0, "magnetic_order": "none"}, "notes_on_the_results": {"notes": ["Part of Nb 4d lies far down, among the s bands, which pull its lower mark down to −7.5 eV, so that isn't given as a value.", "The highest energy at which Rb 4p holds most of the states is −10.98 eV, and the next band begins 4.35 eV above that."]}, "run_times": {"this_property": ["Our DFT code, r²SCAN+rVV10 single point with density of states, 2 runs (27 atoms, 4×4×4 k-mesh, 7×7×7 k-mesh for the density of states): 1.7 min each on 16 vCPUs (Intel Xeon).", "Of these, the runs added for the analysis of the shells (methods run: r²SCAN+rVV10) used 27 vCPU-minutes.", "Of these, the runs added for the analysis of the band edges (methods run: r²SCAN+rVV10) used 27 vCPU-minutes.", "A calculation may also rest on runs that weren't added for it."]}}